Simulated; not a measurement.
{"series": "The size of As on a site of N in crystals with a gap, at the charge +2", "what_changes": "the host", "about": "These values are gathered from the members' own records, and the series may have further members that aren't given here. A pair of members is compared in the methods that have both. The methods disagree on it if two put it in opposite orders, each by more than any stated margin, and it's otherwise too close to tell if one is within that margin. Signs are counted likewise. A percentage is null where the mean size is within the margin. Agreement between methods doesn't show that they're right.", "quantities": [{"quantity": "the relaxation volume with the Fermi level tied to the conduction band's edge, in Å³", "methods_and_checks": ["Plane-wave PAW DFT, from supercells' stresses, with each method on its own lattice. Against measurements, and as a share of their mean size, HSE06 missed the volumes of 12 dopants in Si, Ge, GaAs and diamond by 20% on average, the pressure shifts of 16 levels in Si, Ge, GaAs and InP by 19%, and the traceless dipoles of 6 defects in Si and diamond by 26%, with every clear sign right. Most of those levels' shifts are largely the band's own. No other host was checked, and so no oxide or nitride."], "members": [{"member": "wurtzite AlN", "HSE06": 29.9, "DD-r²SCAN": 29.8, "r²SCAN": 29.9}, {"member": "β-Si3N4", "HSE06": 19.6, "DD-r²SCAN": 19.4, "r²SCAN": 19.9}], "agreement": {"margin": 0.7, "all methods": {"on_each_member's_sign": {"agree": 2, "disagree": 0}, "on_each_pair's_order": {"agree": 1, "disagree": 0}}, "DD-r²SCAN against HSE06": {"on_each_member's_sign": {"agree": 2, "disagree": 0}, "on_each_pair's_order": {"agree": 1, "disagree": 0}, "mean_difference": -0.15, "mean_absolute_difference_as_percent_of_the_mean_size": 0.6, "mean_absolute_difference_in_changes_between_members_as_percent_of_their_mean_size": 1.0}, "r²SCAN against HSE06": {"on_each_member's_sign": {"agree": 2, "disagree": 0}, "on_each_pair's_order": {"agree": 1, "disagree": 0}, "mean_difference": 0.15, "mean_absolute_difference_as_percent_of_the_mean_size": 0.6, "mean_absolute_difference_in_changes_between_members_as_percent_of_their_mean_size": 2.9}}}]}